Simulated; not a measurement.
{"series": "Ordered monolayers: R–COOH → RCOO* + ½ H₂; bare Ti(0001); 3.85 molecules per nm²", "what_changes": "the tail", "about": "These values are gathered from the members' own records, and the series may have further members that aren't given here. A pair of members is compared in the methods that have both. The methods disagree on it if two put it in opposite orders, each by more than any stated margin, and it's otherwise too close to tell if one is within that margin. Signs are counted likewise. A percentage is null where the mean size is within the margin. Agreement between methods doesn't show that they're right.", "quantities": [{"quantity": "the energy of the equation, per molecule, in eV", "methods_and_checks": ["Plane-wave PAW DFT in VASP 6.6.1, at 0 K with no vibrations. rev-vdW-DF2 relaxed the structures, and r²SCAN+rVV10, optB88-vdW and BEEF-vdW are single points on those. These calculations missed our marks against measured monolayers, as their changes of work function are off by 69 to 87%, mostly too negative, and their energies are unchecked. A second, harder search of 55 random layers found a packing over 0.1 eV lower for 3 of them, by up to 0.3 eV (16%). It moved their changes of work function, which depend strongly on the packing, by about 0.14 eV (12%) on average, and by up to 1.6 eV."], "members": [{"member": "R = butyl", "note": "A carboxylate has bent over, and binds through its carbon too, with two single C–O bonds. Its dipole is unlike the upright form's. A run with spin in rev-vdW-DF2, on the relaxations' k-points, kept 3.9 μB a cell, which the values leave out.", "rev-vdW-DF2": -5.19, "r²SCAN+rVV10": -5.65, "optB88-vdW": -5.41, "BEEF-vdW": -4.59}, {"member": "R = phenyl", "note": "A carboxylate has bent over, and binds through its carbon too, with two single C–O bonds. Its dipole is unlike the upright form's. A run with spin in rev-vdW-DF2, on the relaxations' k-points, kept 4.3 μB a cell, which the values leave out.", "rev-vdW-DF2": -5.12, "r²SCAN+rVV10": -5.61, "optB88-vdW": -5.34, "BEEF-vdW": -4.5}, {"member": "R = octyl", "note": "A carboxylate has bent over, and binds through its carbon too, with two single C–O bonds. Its dipole is unlike the upright form's. A run with spin in rev-vdW-DF2, on the relaxations' k-points, kept 3.9 μB a cell, which the values leave out.", "rev-vdW-DF2": -5.51, "r²SCAN+rVV10": -5.98, "optB88-vdW": -5.87, "BEEF-vdW": -4.88}, {"member": "R = dodecyl", "note": "A carboxylate has bent over, and binds through its carbon too, with two single C–O bonds. Its dipole is unlike the upright form's. A run with spin in rev-vdW-DF2, on the relaxations' k-points, kept 3.9 μB a cell, which the values leave out.", "rev-vdW-DF2": -5.86, "r²SCAN+rVV10": -6.32, "optB88-vdW": -6.35, "BEEF-vdW": -5.17}, {"member": "R = octadecyl", "note": "A carboxylate has bent over, and binds through its carbon too, with two single C–O bonds. Its dipole is unlike the upright form's. A run with spin in rev-vdW-DF2, on the relaxations' k-points, kept 3.9 μB a cell, which the values leave out.", "rev-vdW-DF2": -6.38, "r²SCAN+rVV10": -6.85, "optB88-vdW": -7.09, "BEEF-vdW": -5.56}], "agreement": {"margin": 0.1, "all methods": {"on_each_member's_sign": {"agree": 5, "disagree": 0}, "on_each_pair's_order": {"agree": 9, "disagree": 0, "too_close_to_tell": 1}}, "r²SCAN+rVV10 against rev-vdW-DF2": {"on_each_member's_sign": {"agree": 5, "disagree": 0}, "on_each_pair's_order": {"agree": 9, "disagree": 0, "too_close_to_tell": 1}, "mean_difference": -0.47, "mean_absolute_difference_as_percent_of_the_mean_size": 8.4, "mean_absolute_difference_in_changes_between_members_as_percent_of_their_mean_size": 2.2}, "optB88-vdW against rev-vdW-DF2": {"on_each_member's_sign": {"agree": 5, "disagree": 0}, "on_each_pair's_order": {"agree": 9, "disagree": 0, "too_close_to_tell": 1}, "mean_difference": -0.4, "mean_absolute_difference_as_percent_of_the_mean_size": 7.1, "mean_absolute_difference_in_changes_between_members_as_percent_of_their_mean_size": 39.2}, "BEEF-vdW against rev-vdW-DF2": {"on_each_member's_sign": {"agree": 5, "disagree": 0}, "on_each_pair's_order": {"agree": 9, "disagree": 0, "too_close_to_tell": 1}, "mean_difference": 0.672, "mean_absolute_difference_as_percent_of_the_mean_size": 12.0, "mean_absolute_difference_in_changes_between_members_as_percent_of_their_mean_size": 16.0}}}, {"quantity": "the change of work function, in eV", "methods_and_checks": ["Plane-wave PAW DFT in VASP 6.6.1, at 0 K with no vibrations. rev-vdW-DF2 relaxed the structures, and r²SCAN+rVV10, optB88-vdW and BEEF-vdW are single points on those. These calculations missed our marks against measured monolayers, as their changes of work function are off by 69 to 87%, mostly too negative, and their energies are unchecked. A second, harder search of 55 random layers found a packing over 0.1 eV lower for 3 of them, by up to 0.3 eV (16%). It moved their changes of work function, which depend strongly on the packing, by about 0.14 eV (12%) on average, and by up to 1.6 eV."], "members": [{"member": "R = butyl", "note": "A carboxylate has bent over, and binds through its carbon too, with two single C–O bonds. Its dipole is unlike the upright form's. A run with spin in rev-vdW-DF2, on the relaxations' k-points, kept 3.9 μB a cell, which the values leave out.", "rev-vdW-DF2": -1.52, "r²SCAN+rVV10": -1.78, "optB88-vdW": -1.46, "BEEF-vdW": -1.38}, {"member": "R = phenyl", "note": "A carboxylate has bent over, and binds through its carbon too, with two single C–O bonds. Its dipole is unlike the upright form's. A run with spin in rev-vdW-DF2, on the relaxations' k-points, kept 4.3 μB a cell, which the values leave out.", "rev-vdW-DF2": -1.39, "r²SCAN+rVV10": -1.64, "optB88-vdW": -1.33, "BEEF-vdW": -1.24}, {"member": "R = octyl", "note": "A carboxylate has bent over, and binds through its carbon too, with two single C–O bonds. Its dipole is unlike the upright form's. A run with spin in rev-vdW-DF2, on the relaxations' k-points, kept 3.9 μB a cell, which the values leave out.", "rev-vdW-DF2": -1.52, "r²SCAN+rVV10": -1.78, "optB88-vdW": -1.46, "BEEF-vdW": -1.39}, {"member": "R = dodecyl", "note": "A carboxylate has bent over, and binds through its carbon too, with two single C–O bonds. Its dipole is unlike the upright form's. A run with spin in rev-vdW-DF2, on the relaxations' k-points, kept 3.9 μB a cell, which the values leave out.", "rev-vdW-DF2": -1.44, "r²SCAN+rVV10": -1.7, "optB88-vdW": -1.39, "BEEF-vdW": -1.31}, {"member": "R = octadecyl", "note": "A carboxylate has bent over, and binds through its carbon too, with two single C–O bonds. Its dipole is unlike the upright form's. A run with spin in rev-vdW-DF2, on the relaxations' k-points, kept 3.9 μB a cell, which the values leave out.", "rev-vdW-DF2": -1.44, "r²SCAN+rVV10": -1.7, "optB88-vdW": -1.38, "BEEF-vdW": -1.31}], "agreement": {"margin": 0.3, "all methods": {"on_each_member's_sign": {"agree": 5, "disagree": 0}, "on_each_pair's_order": {"agree": 0, "disagree": 0, "too_close_to_tell": 10}}, "r²SCAN+rVV10 against rev-vdW-DF2": {"on_each_member's_sign": {"agree": 5, "disagree": 0}, "on_each_pair's_order": {"agree": 0, "disagree": 0, "too_close_to_tell": 10}, "mean_difference": -0.258, "mean_absolute_difference_as_percent_of_the_mean_size": 17.6, "mean_absolute_difference_in_changes_between_members_as_percent_of_their_mean_size": null}, "optB88-vdW against rev-vdW-DF2": {"on_each_member's_sign": {"agree": 5, "disagree": 0}, "on_each_pair's_order": {"agree": 0, "disagree": 0, "too_close_to_tell": 10}, "mean_difference": 0.058, "mean_absolute_difference_as_percent_of_the_mean_size": 4.0, "mean_absolute_difference_in_changes_between_members_as_percent_of_their_mean_size": null}, "BEEF-vdW against rev-vdW-DF2": {"on_each_member's_sign": {"agree": 5, "disagree": 0}, "on_each_pair's_order": {"agree": 0, "disagree": 0, "too_close_to_tell": 10}, "mean_difference": 0.136, "mean_absolute_difference_as_percent_of_the_mean_size": 9.3, "mean_absolute_difference_in_changes_between_members_as_percent_of_their_mean_size": null}}}]}